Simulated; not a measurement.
{"material": "I4/mmm Pa(110) on P6₃mc CdS(0001)A", "family": "metals on semiconductors and insulators", "design": {"substrate": "CdS", "film": "Pa", "fit": 1}, "method": "One abrupt interface between two stoichiometric slabs in vacuum, at 0 K, with the film strained to the substrate. Indices are on the axes of each space group's standard setting. Each crystal was relaxed beforehand in r²SCAN+rVV10 in VASP. The learned potential PET-MAD ranked its faces and endings, and with D3 chose the arrangement, and but for magnetic metals and some other magnets set the film's thinning and inner displacements and each slab's far face, which DFT holds as they are. r²SCAN+rVV10 in our DFT code (PAW, 480 eV, dipole correction) relaxed up to 6 Å on each side of the interface, and the same atoms of each slab alone, for up to three pairs of endings. The values are those of the pair with the highest work of separation less the cost of its two cuts, which is the potential's less what the bare slabs gain in DFT. Band edges are those of the unstrained bulk crystals in HSE06, plus any spin–orbit shift from r²SCAN in VASP, lined up by the atoms' potentials in each slab's middle, and followed to the interface along any field there.", "check_against_measurements": {"summary": "The barriers were compared with published measurements on 249 pairs, whatever face was measured and with a pair's two barriers related by its measured gap, and were 0.45 eV off for electrons and 0.53 for holes (root mean square), with the largest misses on wide gaps. Their differences between two substrates under one metal beat predicting none, though for electrons only narrowly without the gaps of over 5 eV, but those between two metals on one substrate didn't: they were 0.44 eV off against 0.38, though 70% of those measured at 0.2 eV or more had the right sign. The works were compared with those of 62 pairs, mostly from liquid drops on ceramics or glass and then raised by 28% (the median by which the solid metals' calculated surface energies exceed their liquids' measured surface tensions), and were 0.76 J/m² too high on average, most of all on nitrides, SiC and diamond, and their differences were worse than predicting none (1.04 against 0.54 J/m²). The dipole is unchecked. Where two metals' barriers were calculated to differ by 0.65 eV or more, the measured difference was typically a third of that, so a ranking of metals is the calculation's, and may not hold in real contacts. The 25 electron barriers that were calculated at 0.6 eV or less, with 1.5 eV or more for holes, were 0.5 eV too low on average. About a fifth of the library was added after this comparison: most of its magnets, ordered alloys and semimetals, every crystal of over 24 atoms, and those with Pr, Nd or a noble gas. Eleven electron barriers with those metals, seven of them Cr's, were then 0.77 eV off, or 0.43 without Cr on BN, which was 2.2 eV too low. Three more were stopped unfinished.", "properties": {"electron barrier": {"bar": "missed, with an error in a change of substrate of 0.63 eV, against a bar of 0.40 and 1.31 for predicting no change", "least_change_taken_as_resolved": "0.65 eV"}, "hole barrier": {"bar": "missed, with an error in a change of substrate of 0.80 eV, against a bar of 0.40 and 1.71 for predicting no change", "least_change_taken_as_resolved": "0.8 eV"}}, "failed": {"a barrier's change between two metals on one substrate": "an error of 0.44 eV, against a bar of 0.40 and 0.38 for predicting no change", "work of separation": "an error in a change of 1.04 J/m², against a bar of 0.45 and 0.54 for predicting no change"}}, "known_limit": "Against measurements of liquid metals on crystals with a gap, this method's works of separation did worse than predicting no change. They are those of ideal, clean faces, and can be many times the measured ones, above all on diamond, SiC and nitrides.", "warnings": ["Nothing tests how far the two crystals would react in time, or whether this interface could be grown. Other faces, endings or oxygen contents can give very different values."], "caution": "Some of these results are doubtful; see the notes after them.", "substrate": {"formula": "CdS", "space_group": "P6_3mc", "lattice_lengths_A": [4.149, 4.149, 6.761], "face": "(0001)A", "cells_in_the_ending": 4, "outer_planes_before_relaxing": "Cd₃, S₄ at 0.8 Å", "on_the_relaxed_bare_face": "each element's outermost atom lies at a depth of 0.0 Å for Cd and 0.1 Å for S", "hse06_gap_eV": 2.19, "r2scan_rvv10_gap_without_spin_orbit_coupling_eV": 1.59, "spin_orbit_coupling_included": true, "bare_ionisation_energy_eV": 6.08, "bare_electron_affinity_eV": 3.89}, "film": {"formula": "Pa", "space_group": "I4/mmm", "lattice_lengths_A": [3.911, 3.911, 3.18], "face": "(110)", "cells_in_the_ending": 1, "outer_planes_before_relaxing": "Pa, Pa at 2.8 Å", "note": "The lattice lengths are the unstrained crystal's, and the bare levels the strained film's.", "bare_work_function_eV": 3.73}, "fit": "7 cells of Pa(110) on 4 of CdS(0001)A, with [1-1-2] along [11-20], in 59.6 Å² and 91 atoms; the film is strained by −1.4% and −1.8% in the plane and +2.2% along its normal", "values": {"electron_barrier_eV": 0.32, "hole_barrier_eV": 1.87, "work_of_separation_J_per_m2": 1.52, "shortest_distance_across_A": 2.55, "interface_dipole_eV": -0.49}, "standard_errors": {}, "definitions": {"electron_barrier_eV": "The substrate's conduction edge less the Fermi level.", "hole_barrier_eV": "The Fermi level less the substrate's valence edge.", "work_of_separation_J_per_m2": "The energy to part the interface into two relaxed slabs, with the film still strained.", "shortest_distance_across_A": "The shortest distance between an atom of the substrate and one of the film.", "interface_dipole_eV": "How far joining raises the film's levels against the substrate's, from where a common vacuum level puts them."}, "search": ["the learned potential PET-MAD, with D3's dispersion, relaxed 32 placings of 2 pairs of endings, and has a work of separation of 2.55 J/m² for this one", "CdS(0001)A is made neutral by a partly filled outer plane, and ends, before relaxing and in 4 cells of its face, in Cd₃, S₄ at 0.8 Å"], "other_endings": ["in the same DFT with CdS ending in S, Cd₄ at 2.5 Å, which ranks 0.09 J/m² behind: electron barrier 0.14 eV, hole barrier 2.05 eV, dipole −0.88 eV and work of separation 1.46 J/m², with a bare ionisation energy of 6.66 eV for CdS and Pa–S nearest across (its joined cell's furthest atom, of S, moved 2.64 Å; less sure, for charge in r²SCAN's own bands, a rearranged joined cell and a rearranged bare slab)"], "bonding": "shortest distance across 2.55 Å (Pa–S, the film's atom first); contacts within 1.17 times their covalent radii and 0.7 Å of both atoms' shortest: Pa–S 23.5 per nm² at 2.55–3.04 Å, Pa–Cd 8.4 per nm² at 3.22–3.51 Å", "structure": {"cell_A": [[8.298, 0.0, 0.0], [-4.149, 7.187, 0.0], [0.0, 0.0, 50.4]], "symbols": "Cd S S S S Cd Cd Cd Cd S S S S Cd Cd Cd Cd S S S S Cd Cd Cd Cd S S S S Cd Cd Cd Cd S S S S Cd Cd Cd Cd S S S S Cd Cd Cd Cd S S S S Cd Cd Cd Pa Pa Pa Pa Pa Pa Pa Pa Pa Pa Pa Pa Pa Pa Pa Pa Pa Pa Pa Pa Pa Pa Pa Pa Pa Pa Pa Pa Pa Pa Pa Pa Pa Pa Pa", "substrate_atoms": 56, "positions_from_the_learned_potential_A": [[-0.05, 2.4, 7.41], [6.33, 1.28, 8.7], [4.14, 4.8, 8.36], [1.92, 1.29, 8.71], [-0.01, 4.65, 8.7], [2.18, 5.93, 9.37], [4.12, 2.54, 9.37], [-2.21, 5.95, 9.38], [-0.03, 2.42, 10.11], [2.07, 5.99, 11.98], [4.15, 2.39, 11.98], [-2.07, 5.99, 11.99], [0.0, 2.39, 12.48], [6.22, 1.2, 12.91], [4.15, 4.79, 12.91], [2.07, 1.2, 12.91], [-0.0, 4.79, 12.91], [6.22, 1.2, 15.45], [4.15, 4.79, 15.45], [2.07, 1.2, 15.45], [-0.0, 4.79, 15.45], [2.07, 5.99, 16.29], [4.15, 2.4, 16.29], [-2.07, 5.99, 16.29], [-0.0, 2.4, 16.29], [2.07, 5.99, 18.83], [4.15, 2.4, 18.83], [-2.07, 5.99, 18.83], [-0.0, 2.4, 18.83], [6.22, 1.2, 19.67], [4.15, 4.79, 19.67], [2.07, 1.2, 19.67], [-0.0, 4.79, 19.67], [6.22, 1.2, 22.21], [4.15, 4.79, 22.21], [2.07, 1.2, 22.21], [-0.0, 4.79, 22.21], [2.07, 5.99, 23.05], [4.15, 2.4, 23.05], [-2.07, 5.99, 23.05], [-0.0, 2.4, 23.05], [1.98, 5.86, 25.66], [4.26, 2.45, 25.56], [-2.17, 6.25, 25.64], [0.01, 2.37, 25.53], [6.25, 1.09, 26.24], [4.17, 4.96, 26.6], [2.13, 1.44, 26.66], [-0.27, 4.82, 26.35], [4.53, 1.29, 29.67], [1.37, 5.31, 29.71], [7.95, 0.25, 28.83], [-1.69, 5.75, 30.32], [2.99, 3.29, 28.57], [5.85, 3.82, 28.62], [0.12, 2.98, 28.49], [3.91, 3.66, 42.99], [5.12, 4.65, 40.19], [3.96, 3.63, 37.4], [4.61, 4.6, 34.84], [0.58, 6.83, 31.75], [3.32, 6.74, 42.99], [0.38, 0.55, 40.19], [3.37, 6.71, 37.4], [0.33, 0.34, 33.9], [4.09, 3.02, 31.89], [-1.42, 2.63, 42.99], [-0.21, 3.63, 40.19], [-1.37, 2.6, 37.4], [-0.39, 3.2, 34.78], [3.82, 5.56, 30.7], [-2.01, 5.71, 42.99], [-0.81, 6.71, 40.19], [-1.97, 5.68, 37.4], [-1.19, 6.59, 34.67], [6.89, 1.53, 31.12], [1.54, 1.6, 42.99], [2.75, 2.6, 40.19], [1.59, 1.57, 37.4], [2.57, 2.26, 34.64], [-1.6, 4.35, 32.59], [0.95, 4.68, 42.99], [2.16, 5.68, 40.19], [1.0, 4.65, 37.4], [1.93, 5.48, 34.1], [1.8, 1.02, 30.49], [4.51, 0.58, 42.99], [5.72, 1.57, 40.19], [4.55, 0.55, 37.4], [5.59, 1.31, 34.74], [1.15, 3.37, 31.59]], "relaxed_positions_A": [[-0.05, 2.4, 7.41], [6.33, 1.28, 8.7], [4.14, 4.8, 8.36], [1.92, 1.29, 8.71], [-0.01, 4.65, 8.7], [2.18, 5.93, 9.37], [4.12, 2.54, 9.37], [-2.21, 5.95, 9.38], [-0.03, 2.42, 10.11], [2.07, 5.99, 11.98], [4.15, 2.39, 11.98], [-2.07, 5.99, 11.99], [0.0, 2.39, 12.48], [6.22, 1.2, 12.91], [4.15, 4.79, 12.91], [2.07, 1.2, 12.91], [0.0, 4.79, 12.91], [6.22, 1.2, 15.45], [4.15, 4.79, 15.45], [2.07, 1.2, 15.45], [0.0, 4.79, 15.45], [2.07, 5.99, 16.29], [4.15, 2.4, 16.29], [-2.07, 5.99, 16.29], [0.0, 2.4, 16.29], [2.07, 5.99, 18.83], [4.15, 2.4, 18.83], [-2.07, 5.99, 18.83], [0.0, 2.4, 18.83], [6.22, 1.2, 19.67], [4.15, 4.79, 19.67], [2.07, 1.2, 19.67], [0.0, 4.79, 19.67], [6.22, 1.2, 22.21], [4.15, 4.79, 22.21], [2.07, 1.2, 22.21], [0.0, 4.79, 22.21], [2.07, 5.99, 23.05], [4.15, 2.4, 23.05], [-2.07, 5.99, 23.05], [0.0, 2.4, 23.05], [1.99, 5.85, 25.66], [4.21, 2.47, 25.55], [-2.15, 6.3, 25.63], [-0.01, 2.41, 25.53], [6.23, 1.11, 26.06], [4.22, 4.95, 26.6], [2.11, 1.48, 26.74], [-0.29, 4.84, 26.47], [4.74, 1.46, 29.81], [1.53, 5.49, 29.7], [8.11, 0.44, 29.0], [-1.55, 6.02, 30.0], [3.11, 3.39, 28.69], [5.92, 3.88, 28.69], [0.27, 3.13, 28.64], [3.74, 3.85, 42.88], [4.95, 4.84, 40.07], [3.79, 3.82, 37.28], [5.03, 4.79, 34.64], [0.69, 6.9, 31.85], [3.15, 6.93, 42.88], [0.21, 0.74, 40.07], [3.2, 6.9, 37.28], [0.37, 0.58, 34.05], [4.3, 3.22, 31.99], [-1.59, 2.82, 42.88], [-0.38, 3.82, 40.07], [-1.55, 2.79, 37.28], [-0.17, 3.54, 34.6], [3.9, 5.73, 30.87], [-2.19, 5.9, 42.88], [-0.98, 6.9, 40.07], [-2.14, 5.87, 37.28], [-0.94, 6.82, 34.57], [7.11, 1.78, 31.26], [1.37, 1.79, 42.88], [2.58, 2.79, 40.07], [1.42, 1.76, 37.28], [2.72, 2.58, 34.47], [-1.41, 4.66, 32.29], [0.78, 4.87, 42.88], [1.99, 5.87, 40.07], [0.82, 4.84, 37.28], [2.22, 5.67, 34.29], [1.94, 1.18, 30.72], [4.33, 0.77, 42.88], [5.54, 1.76, 40.07], [4.38, 0.74, 37.28], [5.75, 1.59, 34.53], [1.29, 3.55, 31.69]], "largest_force_eV_per_A": 0.073}, "notes_on_the_results": {"warnings": ["Alone, the slab of CdS carries a field, by which its bare levels were moved 0.22 eV.", "CdS's bare levels, and so the dipole, are those of its partly filled plane, and may be far from a real surface's. So may the line-up, where the crystals hardly bond.", "The joined cell has rearranged, moving an atom of S in CdS by 2.8 Å and an atom of Pa in Pa by 1.6 Å, and another search could end elsewhere.", "The crystals have begun to react or mix, and the values include that. These atoms have lost at least half of their shortest bonds to their own crystal, and are bonded to the other: 2 S of CdS (from Cd to Pa)."]}, "run_times": ["structure search with the learned potential PET-MAD and D3 (91 atoms): 183 s on 16 vCPUs (Intel Xeon).", "r²SCAN+rVV10 potentials and edges of a bulk crystal in our DFT code (4 atoms): 5 s on 16 vCPUs (Intel Xeon).", "HSE06 band edges of a bulk crystal in our DFT code (4 atoms): 23 s on 16 vCPUs (Intel Xeon).", "r²SCAN+rVV10 relaxation of a slab in our DFT code, 6 runs (35 to 91 atoms): 498 to 3,762 s each on 16 vCPUs (AMD EPYC).", "r²SCAN+rVV10 single point of a slab in our DFT code, 2 runs (91 atoms): 1,785 to 1,879 s each on 60 vCPUs (Intel Xeon).", "r²SCAN+rVV10 relaxation of a slab in our DFT code, 2 runs (56 atoms): 35 to 38 s each on 16 vCPUs (AMD EPYC).", "r²SCAN+rVV10 single point of a slab in our DFT code, 2 runs (56 atoms): 161 to 210 s each on 16 vCPUs (Intel Xeon).", "r²SCAN+rVV10 single point of a slab in our DFT code (35 atoms): 597 s on 16 vCPUs (AMD EPYC)."]}